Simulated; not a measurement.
{"material": "P-6m2 MoP(10-11) on C2/m Al₂O₃(100)", "family": "metals on semiconductors and insulators", "design": {"substrate": "Al2O3 C2/m", "film": "MoP", "fit": 1}, "method": "One abrupt interface between two stoichiometric slabs in vacuum, at 0 K, with the film strained to the substrate. Indices are on the axes of each space group's standard setting. Each crystal was relaxed beforehand in r²SCAN+rVV10 in VASP. The learned potential PET-MAD ranked its faces and endings, and with D3 chose the arrangement, and but for magnetic metals and some other magnets set the film's thinning and inner displacements and each slab's far face, which DFT holds as they are. r²SCAN+rVV10 in our DFT code (PAW, 480 eV, dipole correction) relaxed up to 6 Å on each side of the interface, and the same atoms of each slab alone, for up to three pairs of endings. The values are those of the pair with the highest work of separation less the cost of its two cuts, which is the potential's less what the bare slabs gain in DFT. Band edges are those of the unstrained bulk crystals in HSE06, plus any spin–orbit shift from r²SCAN in VASP, lined up by the atoms' potentials in each slab's middle, and followed to the interface along any field there.", "check_against_measurements": {"summary": "The barriers were compared with published measurements on 249 pairs, whatever face was measured and with a pair's two barriers related by its measured gap, and were 0.45 eV off for electrons and 0.53 for holes (root mean square), with the largest misses on wide gaps. Their differences between two substrates under one metal beat predicting none, though for electrons only narrowly without the gaps of over 5 eV, but those between two metals on one substrate didn't: they were 0.44 eV off against 0.38, though 70% of those measured at 0.2 eV or more had the right sign. The works were compared with those of 62 pairs, mostly from liquid drops on ceramics or glass and then raised by 28% (the median by which the solid metals' calculated surface energies exceed their liquids' measured surface tensions), and were 0.76 J/m² too high on average, most of all on nitrides, SiC and diamond, and their differences were worse than predicting none (1.04 against 0.54 J/m²). The dipole is unchecked. Where two metals' barriers were calculated to differ by 0.65 eV or more, the measured difference was typically a third of that, so a ranking of metals is the calculation's, and may not hold in real contacts. The 25 electron barriers that were calculated at 0.6 eV or less, with 1.5 eV or more for holes, were 0.5 eV too low on average. About a fifth of the library was added after this comparison: most of its magnets, ordered alloys and semimetals, every crystal of over 24 atoms, and those with Pr, Nd or a noble gas. Eleven electron barriers with those metals, seven of them Cr's, were then 0.77 eV off, or 0.43 without Cr on BN, which was 2.2 eV too low. Three more were stopped unfinished.", "properties": {"electron barrier": {"bar": "missed, with an error in a change of substrate of 0.63 eV, against a bar of 0.40 and 1.31 for predicting no change", "least_change_taken_as_resolved": "0.65 eV"}, "hole barrier": {"bar": "missed, with an error in a change of substrate of 0.80 eV, against a bar of 0.40 and 1.71 for predicting no change", "least_change_taken_as_resolved": "0.8 eV"}}, "failed": {"a barrier's change between two metals on one substrate": "an error of 0.44 eV, against a bar of 0.40 and 0.38 for predicting no change", "work of separation": "an error in a change of 1.04 J/m², against a bar of 0.45 and 0.54 for predicting no change"}}, "known_limit": "Against measurements of liquid metals on crystals with a gap, this method's works of separation did worse than predicting no change. They are those of ideal, clean faces, and can be many times the measured ones, above all on diamond, SiC and nitrides. Our DFT code often warns that a k-mesh, which is shifted off Γ, lacks the crystal's symmetry. For 107 bulk crystals with that warning, the HSE06 gaps were within 0.1 eV of VASP's. Its effect on the slabs is untested.", "warnings": ["Nothing tests how far the two crystals would react in time, or whether this interface could be grown. Other faces, endings or oxygen contents can give very different values."], "substrate": {"formula": "Al2O3", "space_group": "C2/m", "lattice_lengths_A": [11.754, 2.903, 5.61], "face": "(100)", "cells_in_the_ending": 1, "outer_planes_before_relaxing": "AlO₂, Al at 0.9 Å, O₂ at 2.0 Å", "on_the_relaxed_bare_face": "each element's outermost atom lies at a depth of 0.0 Å for O and 0.3 Å for Al", "hse06_gap_eV": 6.64, "r2scan_rvv10_gap_without_spin_orbit_coupling_eV": 5.57, "spin_orbit_coupling_included": false, "bare_ionisation_energy_eV": 7.94, "bare_electron_affinity_eV": 1.3}, "film": {"formula": "MoP", "space_group": "P-6m2", "lattice_lengths_A": [3.229, 3.229, 3.18], "face": "(10-11)", "cells_in_the_ending": 1, "outer_planes_before_relaxing": "Mo, P at 0.4 Å, Mo at 2.1 Å, P at 2.5 Å", "on_the_relaxed_bare_face": "each element's outermost atom lies at a depth of 0.0 Å for P and 0.1 Å for Mo", "note": "The lattice lengths are the unstrained crystal's, and the bare levels the strained film's.", "bare_work_function_eV": 4.7}, "fit": "5 cells of MoP(10-11) on 4 of Al₂O₃(100), with [01-1-1] along [011], in 65.1 Å² and 220 atoms; the film is strained by −0.9% and −3.8% in the plane and +1.5% along its normal", "values": {"electron_barrier_eV": 2.5, "hole_barrier_eV": 4.14, "work_of_separation_J_per_m2": 0.82, "shortest_distance_across_A": 2.44, "interface_dipole_eV": 0.9}, "standard_errors": {}, "definitions": {"electron_barrier_eV": "The substrate's conduction edge less the Fermi level.", "hole_barrier_eV": "The Fermi level less the substrate's valence edge.", "work_of_separation_J_per_m2": "The energy to part the interface into two relaxed slabs, with the film still strained.", "shortest_distance_across_A": "The shortest distance between an atom of the substrate and one of the film.", "interface_dipole_eV": "How far joining raises the film's levels against the substrate's, from where a common vacuum level puts them."}, "search": ["the learned potential PET-MAD, with D3's dispersion, relaxed 32 placings, and has a work of separation of 0.89 J/m² for this one", "Al₂O₃ ends, before relaxing and in one cell of its face, in AlO₂, Al at 0.9 Å, O₂ at 2.0 Å", "MoP ends, before relaxing and in one cell of its face, in Mo, P at 0.4 Å, Mo at 2.1 Å, P at 2.5 Å"], "other_endings": [], "bonding": "shortest distance across 2.44 Å (Mo–O, the film's atom first); contacts within 1.17 times their covalent radii and 0.7 Å of both atoms' shortest: Mo–O 6.1 per nm² at 2.44–2.55 Å, Mo–Al 4.6 per nm² at 3.01–3.21 Å", "structure": {"cell_A": [[2.903, 5.61, 0.0], [-8.709, 5.61, 0.0], [0.0, 0.0, 48.0]], "symbols": "O O Al Al O O Al Al O O O O Al Al O O Al Al O O O O Al Al O O Al Al O O O O Al Al O O Al Al O O O O Al Al O O Al Al O O O O Al Al O O Al Al O O O O Al Al O O Al Al O O O O Al Al O O Al Al O O O O Al Al O O Al Al O O O O Al Al O O Al Al O O O O Al Al O O Al Al O O O O Al Al O O Al Al O O O O Al Al O O Al Al O O O O Al Al O O Al Al O O O O Al Al O O Al Al O O O O Al Al O O Al Al O O P Mo P Mo P Mo P Mo P Mo P Mo P Mo P Mo P Mo P Mo P Mo P Mo P Mo P Mo P Mo P Mo P Mo P Mo P Mo P Mo P Mo P Mo P Mo P Mo P Mo P Mo P Mo P Mo P Mo P Mo", "substrate_atoms": 160, "positions_from_the_learned_potential_A": [[-4.35, 6.75, 6.84], [-4.35, 9.92, 6.87], [-5.81, 11.14, 7.1], [-4.35, 8.33, 7.68], [-5.81, 8.31, 8.7], [-5.8, 11.17, 8.92], [-7.26, 5.52, 9.89], [-5.8, 8.41, 10.58], [-4.35, 9.57, 10.67], [-4.35, 7.06, 10.78], [-5.81, 8.25, 12.52], [-2.9, 5.72, 12.65], [-4.35, 6.89, 12.69], [-5.81, 9.77, 13.46], [-4.35, 9.72, 14.44], [-4.35, 7.02, 14.55], [-5.81, 6.97, 15.53], [-4.35, 9.84, 16.3], [-5.81, 11.02, 16.34], [-2.9, 8.49, 16.47], [-4.35, 9.67, 18.22], [-4.35, 7.14, 18.35], [-5.81, 8.32, 18.39], [-7.26, 5.59, 19.16], [-5.81, 11.15, 20.14], [-5.81, 8.44, 20.25], [-4.35, 8.39, 21.24], [-5.81, 5.66, 22.0], [-4.35, 6.84, 22.05], [-4.35, 9.92, 22.17], [-5.81, 11.09, 23.94], [-2.9, 8.56, 24.05], [-4.34, 9.74, 24.1], [-5.8, 7.02, 24.84], [-4.35, 6.99, 25.81], [-4.32, 9.86, 26.02], [-5.8, 4.22, 27.05], [-4.34, 7.01, 27.67], [-2.89, 8.24, 27.92], [-2.92, 5.78, 27.66], [-1.45, 6.75, 6.84], [-4.35, 4.31, 6.87], [-5.81, 5.53, 7.1], [-1.45, 8.33, 7.68], [-2.9, 8.31, 8.7], [-5.8, 5.56, 8.92], [-4.35, 5.52, 9.89], [-2.9, 8.41, 10.58], [-4.35, 3.97, 10.67], [-1.45, 7.06, 10.78], [-2.9, 8.25, 12.52], [-0.0, 5.72, 12.65], [-1.45, 6.89, 12.69], [-5.81, 4.16, 13.46], [-4.35, 4.11, 14.44], [-1.45, 7.02, 14.55], [-2.9, 6.97, 15.53], [-4.35, 4.23, 16.3], [-5.81, 5.41, 16.34], [-2.9, 2.88, 16.47], [-4.35, 4.06, 18.22], [-1.45, 7.14, 18.35], [-2.9, 8.32, 18.39], [-4.35, 5.59, 19.16], [-5.81, 5.54, 20.14], [-2.9, 8.44, 20.25], [-1.45, 8.39, 21.24], [-2.9, 5.66, 22.0], [-1.45, 6.84, 22.05], [-4.35, 4.31, 22.17], [-5.8, 5.48, 23.94], [-2.91, 2.96, 24.05], [-4.37, 4.13, 24.09], [-2.89, 7.01, 24.86], [-1.43, 7.02, 25.85], [-4.39, 4.2, 26.01], [-2.91, 4.2, 26.93], [-1.46, 6.95, 27.71], [-2.88, 2.68, 27.9], [0.0, 5.73, 27.82], [-7.26, 6.75, 6.84], [1.45, 4.31, 6.87], [0.0, 5.53, 7.1], [-7.26, 8.33, 7.68], [0.0, 2.7, 8.7], [0.0, 5.56, 8.92], [1.45, 5.52, 9.89], [0.0, 2.8, 10.58], [1.45, 3.97, 10.67], [-7.26, 7.06, 10.78], [0.0, 2.64, 12.52], [-5.81, 5.72, 12.65], [-7.26, 6.89, 12.69], [-0.0, 4.16, 13.46], [1.45, 4.11, 14.44], [-7.26, 7.02, 14.55], [0.0, 1.36, 15.53], [1.45, 4.23, 16.3], [-0.0, 5.41, 16.34], [-5.81, 8.49, 16.47], [1.45, 4.06, 18.22], [-7.26, 7.14, 18.35], [0.0, 2.71, 18.39], [1.45, 5.59, 19.16], [-0.0, 5.54, 20.14], [0.0, 2.83, 20.25], [-7.26, 8.39, 21.24], [0.0, 0.05, 22.0], [-7.26, 6.84, 22.05], [1.45, 4.31, 22.17], [0.0, 5.49, 23.94], [-5.8, 8.58, 24.07], [1.46, 4.14, 24.08], [-0.01, 1.41, 24.83], [-7.27, 6.95, 25.8], [1.47, 4.27, 25.96], [-5.8, 9.83, 26.96], [-7.26, 7.06, 27.63], [-5.81, 8.23, 27.67], [-5.82, 5.81, 27.9], [-1.45, 1.14, 6.84], [-1.45, 4.31, 6.87], [-2.9, 5.53, 7.1], [-1.45, 2.72, 7.68], [-2.9, 2.7, 8.7], [-2.9, 5.56, 8.92], [-1.45, 5.52, 9.89], [-2.9, 2.8, 10.58], [-1.45, 3.97, 10.67], [-1.45, 1.45, 10.78], [-2.9, 2.64, 12.52], [-0.0, 0.11, 12.65], [-1.45, 1.28, 12.69], [-2.9, 4.16, 13.46], [-1.45, 4.11, 14.44], [-1.45, 1.41, 14.55], [0.0, 6.97, 15.53], [-1.45, 4.23, 16.3], [-2.9, 5.41, 16.34], [-0.0, 2.88, 16.47], [-1.45, 4.06, 18.22], [-1.45, 1.53, 18.35], [-2.9, 2.71, 18.39], [-1.45, 5.59, 19.16], [-2.9, 5.54, 20.14], [-2.9, 2.83, 20.25], [-1.45, 2.78, 21.24], [0.0, 5.66, 22.0], [-1.45, 1.23, 22.05], [-1.45, 4.31, 22.17], [-2.9, 5.48, 23.95], [0.0, 2.97, 24.06], [-1.46, 4.14, 24.07], [0.0, 7.02, 24.84], [-1.46, 1.36, 25.85], [-1.46, 4.22, 25.94], [-0.0, 4.21, 26.89], [-1.45, 1.4, 27.7], [-0.01, 2.64, 27.7], [0.02, 0.14, 27.93], [-3.26, 4.48, 41.16], [-4.07, 6.74, 40.63], [-2.39, 6.68, 38.97], [-3.21, 4.41, 38.61], [-1.56, 4.42, 36.85], [-2.38, 6.66, 36.5], [-3.62, 5.54, 34.72], [-1.54, 4.41, 34.39], [-2.79, 7.77, 32.62], [-3.59, 5.53, 32.26], [-1.95, 5.49, 30.34], [0.14, 4.34, 30.32], [-6.16, 7.84, 41.16], [1.74, 4.49, 40.63], [-5.3, 10.05, 38.97], [-6.11, 7.78, 38.61], [-4.46, 7.79, 36.85], [-5.28, 10.03, 36.5], [-6.52, 8.9, 34.72], [-4.44, 7.78, 34.4], [-5.68, 11.13, 32.63], [-6.5, 8.88, 32.27], [-4.86, 8.85, 30.37], [-2.77, 7.71, 30.28], [-0.35, 5.6, 41.16], [-1.17, 7.86, 40.63], [-2.39, 2.19, 38.97], [-0.31, 5.54, 38.61], [1.35, 5.55, 36.85], [-2.38, 2.17, 36.5], [-0.72, 6.66, 34.72], [1.36, 5.53, 34.4], [-2.78, 3.27, 32.62], [-0.71, 6.65, 32.28], [1.0, 6.6, 30.43], [-5.64, 11.07, 30.28], [-3.26, 8.97, 41.16], [-6.97, 5.62, 40.63], [-5.3, 5.56, 38.97], [-3.21, 8.9, 38.61], [-4.46, 3.3, 36.85], [-5.28, 5.54, 36.5], [-6.52, 4.41, 34.72], [-4.44, 3.29, 34.4], [-5.68, 6.63, 32.62], [-6.51, 4.4, 32.28], [-4.8, 4.35, 30.42], [-2.74, 3.2, 30.26], [-0.35, 1.11, 41.16], [-1.17, 3.37, 40.63], [0.51, 3.32, 38.97], [-0.31, 1.05, 38.61], [-7.36, 6.67, 36.85], [0.53, 3.29, 36.5], [-0.72, 2.17, 34.72], [-7.34, 6.66, 34.4], [0.12, 4.4, 32.62], [-0.69, 2.16, 32.28], [0.99, 2.12, 30.39], [-5.66, 6.55, 30.28]], "relaxed_positions_A": [[-4.35, 6.75, 6.84], [-4.35, 9.92, 6.87], [-5.81, 11.14, 7.1], [-4.35, 8.33, 7.68], [-5.81, 8.31, 8.7], [-5.8, 11.17, 8.92], [-7.26, 5.52, 9.89], [-5.8, 8.41, 10.58], [-4.35, 9.57, 10.67], [-4.35, 7.06, 10.78], [-5.81, 8.25, 12.52], [-2.9, 5.72, 12.65], [-4.35, 6.89, 12.69], [-5.81, 9.77, 13.46], [-4.35, 9.72, 14.44], [-4.35, 7.02, 14.55], [-5.81, 6.97, 15.53], [-4.35, 9.84, 16.3], [-5.81, 11.02, 16.34], [-2.9, 8.49, 16.47], [-4.35, 9.67, 18.22], [-4.35, 7.14, 18.35], [-5.81, 8.32, 18.39], [-7.26, 5.59, 19.16], [-5.81, 11.15, 20.14], [-5.81, 8.44, 20.25], [-4.35, 8.39, 21.24], [-5.81, 5.66, 22.0], [-4.35, 6.84, 22.05], [-4.35, 9.92, 22.17], [-5.81, 11.1, 23.93], [-2.91, 8.57, 24.05], [-4.35, 9.75, 24.12], [-5.81, 7.02, 24.84], [-4.36, 7.0, 25.81], [-4.33, 9.87, 26.02], [-5.81, 4.24, 27.06], [-4.35, 7.02, 27.64], [-2.9, 8.26, 27.91], [-2.93, 5.8, 27.68], [-1.45, 6.75, 6.84], [-4.35, 4.31, 6.87], [-5.81, 5.53, 7.1], [-1.45, 8.33, 7.68], [-2.9, 8.31, 8.7], [-5.8, 5.56, 8.92], [-4.35, 5.52, 9.89], [-2.9, 8.41, 10.58], [-4.35, 3.97, 10.67], [-1.45, 7.06, 10.78], [-2.9, 8.25, 12.52], [0.0, 5.72, 12.65], [-1.45, 6.89, 12.69], [-5.81, 4.16, 13.46], [-4.35, 4.11, 14.44], [-1.45, 7.02, 14.55], [-2.9, 6.97, 15.53], [-4.35, 4.23, 16.3], [-5.81, 5.41, 16.34], [-2.9, 2.88, 16.47], [-4.35, 4.06, 18.22], [-1.45, 7.14, 18.35], [-2.9, 8.32, 18.39], [-4.35, 5.59, 19.16], [-5.81, 5.54, 20.14], [-2.9, 8.44, 20.25], [-1.45, 8.39, 21.24], [-2.9, 5.66, 22.0], [-1.45, 6.84, 22.05], [-4.35, 4.31, 22.17], [-5.8, 5.48, 23.93], [-2.91, 2.96, 24.05], [-4.37, 4.13, 24.11], [-2.89, 7.02, 24.86], [-1.43, 7.02, 25.85], [-4.4, 4.21, 26.0], [-2.91, 4.22, 26.94], [-1.46, 6.97, 27.71], [-2.89, 2.68, 27.88], [0.0, 5.75, 27.83], [-7.26, 6.75, 6.84], [1.45, 4.31, 6.87], [0.0, 5.53, 7.1], [-7.26, 8.33, 7.68], [0.0, 2.7, 8.7], [0.0, 5.56, 8.92], [1.45, 5.52, 9.89], [0.0, 2.8, 10.58], [1.45, 3.97, 10.67], [-7.26, 7.06, 10.78], [0.0, 2.64, 12.52], [-5.81, 5.72, 12.65], [-7.26, 6.89, 12.69], [0.0, 4.16, 13.46], [1.45, 4.11, 14.44], [-7.26, 7.02, 14.55], [0.0, 1.36, 15.53], [1.45, 4.23, 16.3], [0.0, 5.41, 16.34], [-5.81, 8.49, 16.47], [1.45, 4.06, 18.22], [-7.26, 7.14, 18.35], [0.0, 2.71, 18.39], [1.45, 5.59, 19.16], [0.0, 5.54, 20.14], [0.0, 2.83, 20.25], [-7.26, 8.39, 21.24], [0.0, 0.05, 22.0], [-7.26, 6.84, 22.05], [1.45, 4.31, 22.17], [-0.0, 5.49, 23.93], [-5.8, 8.58, 24.06], [1.46, 4.14, 24.1], [-0.02, 1.41, 24.85], [-7.27, 6.95, 25.8], [1.47, 4.28, 25.96], [-5.8, 9.84, 26.98], [-7.26, 7.07, 27.64], [-5.82, 8.24, 27.68], [-5.82, 5.82, 27.91], [-1.45, 1.14, 6.84], [-1.45, 4.31, 6.87], [-2.9, 5.53, 7.1], [-1.45, 2.72, 7.68], [-2.9, 2.7, 8.7], [-2.9, 5.56, 8.92], [-1.45, 5.52, 9.89], [-2.9, 2.8, 10.58], [-1.45, 3.97, 10.67], [-1.45, 1.45, 10.78], [-2.9, 2.64, 12.52], [0.0, 0.11, 12.65], [-1.45, 1.28, 12.69], [-2.9, 4.16, 13.46], [-1.45, 4.11, 14.44], [-1.45, 1.41, 14.55], [0.0, 6.97, 15.53], [-1.45, 4.23, 16.3], [-2.9, 5.41, 16.34], [0.0, 2.88, 16.47], [-1.45, 4.06, 18.22], [-1.45, 1.53, 18.35], [-2.9, 2.71, 18.39], [-1.45, 5.59, 19.16], [-2.9, 5.54, 20.14], [-2.9, 2.83, 20.25], [-1.45, 2.78, 21.24], [0.0, 5.66, 22.0], [-1.45, 1.23, 22.05], [-1.45, 4.31, 22.17], [-2.9, 5.49, 23.94], [-0.0, 2.97, 24.05], [-1.46, 4.14, 24.09], [-0.0, 7.02, 24.85], [-1.46, 1.37, 25.84], [-1.47, 4.23, 25.95], [-0.01, 4.22, 26.91], [-1.46, 1.41, 27.69], [-0.02, 2.64, 27.69], [0.01, 0.16, 27.93], [-3.21, 4.38, 41.24], [-4.02, 6.64, 40.71], [-2.34, 6.59, 39.05], [-3.16, 4.32, 38.69], [-1.51, 4.33, 36.93], [-2.32, 6.57, 36.58], [-3.58, 5.46, 34.79], [-1.49, 4.34, 34.47], [-2.76, 7.75, 32.68], [-3.55, 5.48, 32.33], [-1.92, 5.47, 30.36], [0.17, 4.33, 30.39], [-6.11, 7.75, 41.24], [1.79, 4.4, 40.71], [-5.25, 9.95, 39.05], [-6.06, 7.69, 38.69], [-4.41, 7.7, 36.93], [-5.23, 9.93, 36.58], [-6.48, 8.83, 34.79], [-4.39, 7.7, 34.47], [-5.66, 11.1, 32.69], [-6.47, 8.84, 32.33], [-4.86, 8.81, 30.38], [-2.75, 7.69, 30.33], [-0.3, 5.51, 41.24], [-1.12, 7.76, 40.71], [-2.34, 2.1, 39.05], [-0.26, 5.44, 38.69], [1.4, 5.45, 36.93], [-2.32, 2.08, 36.58], [-0.68, 6.59, 34.78], [1.41, 5.46, 34.47], [-2.75, 3.24, 32.69], [-0.68, 6.61, 32.33], [1.04, 6.57, 30.48], [-5.6, 11.05, 30.33], [-3.21, 8.87, 41.24], [-6.92, 5.52, 40.71], [-5.25, 5.47, 39.05], [-3.16, 8.81, 38.69], [-4.41, 3.21, 36.93], [-5.23, 5.44, 36.58], [-6.48, 4.34, 34.78], [-4.4, 3.22, 34.47], [-5.65, 6.6, 32.7], [-6.49, 4.36, 32.33], [-4.76, 4.31, 30.47], [-2.69, 3.19, 30.31], [-0.3, 1.02, 41.24], [-1.12, 3.28, 40.71], [0.56, 3.22, 39.05], [-0.26, 0.95, 38.69], [-7.31, 6.57, 36.93], [0.58, 3.2, 36.58], [-0.68, 2.1, 34.78], [-7.3, 6.58, 34.47], [0.15, 4.38, 32.7], [-0.65, 2.13, 32.33], [1.02, 2.11, 30.39], [-5.63, 6.52, 30.35]], "largest_force_eV_per_A": 0.073}, "run_times": ["structure search with the learned potential PET-MAD and D3 (220 atoms): 584 s on 16 vCPUs (AMD EPYC).", "r²SCAN+rVV10 potentials and edges of a bulk crystal in our DFT code (10 atoms): 5 s on 16 vCPUs (Intel Xeon).", "HSE06 band edges of a bulk crystal in our DFT code (10 atoms): 27 s on 16 vCPUs (Intel Xeon).", "r²SCAN+rVV10 relaxation of a slab in our DFT code, 3 runs (60 to 220 atoms): 58 to 1,063 s each on 16 vCPUs (AMD EPYC).", "r²SCAN+rVV10 single point of a slab in our DFT code (220 atoms): 242 s on 60 vCPUs (Intel Xeon).", "r²SCAN+rVV10 single point of a slab in our DFT code, 2 runs (60 to 160 atoms): 65 to 155 s each on 16 vCPUs (AMD EPYC)."]}